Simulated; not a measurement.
{"formula": "La3(BO3)S3", "space_group": "P-1", "property": "elastic stiffness", "method": {"name": "r²SCAN, from the stresses under strains of about 1% with the atoms relaxed, at 0 K", "program": "dft", "known_error": "In our tests of r²SCAN on semiconductors and insulators without moments, the bulk modulus was typically 6% from the measured one (167 crystals), and the shear modulus 4%, mostly too high (57)."}, "notes": ["The constants are the independent ones, in Voigt's notation, with x along a and y in the plane of a and b.", "The first three moduli are a polycrystal's, as Hill's means of Reuss's and Voigt's bounds, and they give the sound speeds and the Debye temperature. The hydrostatic bulk modulus is a single crystal's, in the limit of zero pressure. The minimum conductivity is Cahill's estimate of what vibrations alone would carry in the same solid fully disordered, at high temperature, and isn't the crystal's.", "An elastically stable crystal can still have unstable vibrations.", "The remaining notes are on the crystal's structure and ground state.", "The gap in r²SCAN is typically 20 to 30% too narrow, by our tests."], "values": {"bulk_modulus_GPa": 86.6, "shear_modulus_GPa": 39.8, "young_modulus_GPa": 104, "poisson_ratio": 0.3, "elastically_stable": true, "elastic_constants_GPa": {"C11": 141, "C12": 54.9, "C13": 65.0, "C22": 147, "C23": 61.8, "C33": 139, "C44": 39.1, "C55": 42.7, "C66": 38.4, "C14": -3.5, "C15": 10.0, "C16": 2.1, "C24": -11.6, "C25": 6.9, "C26": 3.9, "C34": -0.9, "C35": 5.3, "C36": -2.7, "C45": 3.0, "C46": 1.2, "C56": -2.9}, "density_g_per_cm3": 4.94, "hydrostatic_bulk_modulus_GPa": 85.4, "bulk_modulus_bounds_GPa": [85.4, 87.8], "shear_modulus_bounds_GPa": [39.2, 40.4], "universal_anisotropy_index": 0.17, "bulk_over_shear_modulus": 2.18, "young_moduli_along_x_y_z_GPa": [103, 109, 97.6], "linear_compressibilities_along_x_y_z_per_TPa": [4.1, 4.05, 3.56], "longitudinal_sound_speed_km_per_s": 5.31, "transverse_sound_speed_km_per_s": 2.84, "mean_sound_speed_km_per_s": 3.17, "debye_temperature_K": 352, "minimum_lattice_thermal_conductivity_W_per_m_K": 0.85}, "structure": {"cell": {"a": 4.195, "b": 7.921, "c": 11.562, "alpha": 90.95, "beta": 91.5, "gamma": 90.68}, "sites": [["La", "2i", 0.2257, 0.2451, 0.0062], ["La", "2i", 0.2286, 0.6304, 0.6747], ["La", "2i", 0.268, 0.1387, 0.6471], ["B", "2i", 0.3913, 0.5578, 0.1508], ["O", "2i", 0.2653, 0.6209, 0.0496], ["O", "2i", 0.2832, 0.4056, 0.1918], ["O", "2i", 0.3349, 0.3671, 0.8019], ["S", "2i", 0.2323, 0.6289, 0.4161], ["S", "2i", 0.254, 0.9378, 0.8621], ["S", "2i", 0.2528, 0.1154, 0.3939]], "relaxed_in": "r²SCAN", "starting_structure": "a guess, made by putting other elements into another crystal's structure, and relaxing or resizing it with learned potentials"}, "ground_state": {"method": "r²SCAN", "program": "dft", "energy_above_hull_meV_per_atom": 0, "magnetic_order": "none"}, "run_times": {"this_property": ["r²SCAN relaxation in a fixed cell for the elastic constants, 13 runs (20 atoms, 48 k-points): from 18 s (3 steps) to 35 s (6 steps) on 16 vCPUs (AMD EPYC), summing to 6.0 min."]}}